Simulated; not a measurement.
{"series": "Selective deposition: MoO₂(acac)₂ [bis(acetylacetonato)dioxomolybdenum] on a layer of AcOH [acetic acid] on each surface", "what_changes": "the surface", "about": "These values are gathered from the members' own records, and the series may have further members that aren't given here. A pair of members is compared in the methods that have both. The methods disagree on it if two put it in opposite orders, each by more than any stated margin, and it's otherwise too close to tell if one is within that margin. Signs are counted likewise. A percentage is null where the mean size is within the margin. Agreement between methods doesn't show that they're right.", "quantities": [{"quantity": "the whole precursor's adsorption energy on the full layer, in eV", "methods_and_checks": ["Plane-wave PAW DFT on slabs in the DFT code. Learned potentials proposed the structures, r²SCAN+rVV10 converged them, and any other method is a single point on those. Energies have no zero-point terms. Each member has the fastest of its searched reactions, by transition-state theory at 250 °C and 10 Pa, so the sort can change along the series. A product can fall back until its by-product leaves, or until a further step uses it up, which is assumed to take a second. An H atom that splits off an arriving molecule on a metal is assumed not to return. The layer is one packing in a small periodic cell, on an ideal slab, and a missing molecule repeats in every cell. A real layer has a range of gaps, and boundaries and dirt, and can spread aside to make room. A co-reactant can also change it, as by hydrolysing a silane's remaining ligands. So these numbers don't say whether a real film grows. No barrier in a layer has been checked against a measurement. Forty cases on layers were searched again, from another seed and with twice the effort. In r²SCAN+rVV10, 76 bound states moved by 0.06 eV on average (5% of the binding), and three were lower by 0.2 to 0.9 eV. 126 reactions' tops moved by 0.15 eV (13% of their mean distance from the gas's level): 12 were lower by 0.2 to 1.3 eV, and 14 higher by 0.2 to 1.0. So the fastest rate at 250 °C moved over a hundredfold on 17 of 75 faces. Both searches share their potentials and their rules for sites, and can miss the same path. These are calculated steps on ideal slabs, and no forecast of whether or where a film grows, even where the methods agree. A rule that we built on such steps called 22 of 50 published cases of selective deposition rightly (44%), where always saying “no selectivity” gets 25."], "members": [{"member": "amorphous Al₂O₃ with 7.2 OH per nm²", "r²SCAN+rVV10": -0.99, "rev-vdW-DF2": -0.79, "optB88-vdW": -1.19, "HSE06-D3(BJ)": -0.99, "ωB97M-V": -1.08}, {"member": "amorphous Si₃N₄ with 4.3 NH₂ and 4.3 NH per nm²", "r²SCAN+rVV10": -1.04, "rev-vdW-DF2": -0.87, "optB88-vdW": -1.26, "HSE06-D3(BJ)": -1.1, "ωB97M-V": -1.11}, {"member": "bare Mo(110)", "r²SCAN+rVV10": -3.22, "rev-vdW-DF2": -2.3, "optB88-vdW": -2.74}]}, {"quantity": "the energy of the fastest reaction's top on the full layer, from the reactants, in eV", "methods_and_checks": ["Plane-wave PAW DFT on slabs in the DFT code. Learned potentials proposed the structures, r²SCAN+rVV10 converged them, and any other method is a single point on those. Energies have no zero-point terms. Each member has the fastest of its searched reactions, by transition-state theory at 250 °C and 10 Pa, so the sort can change along the series. A product can fall back until its by-product leaves, or until a further step uses it up, which is assumed to take a second. An H atom that splits off an arriving molecule on a metal is assumed not to return. The layer is one packing in a small periodic cell, on an ideal slab, and a missing molecule repeats in every cell. A real layer has a range of gaps, and boundaries and dirt, and can spread aside to make room. A co-reactant can also change it, as by hydrolysing a silane's remaining ligands. So these numbers don't say whether a real film grows. No barrier in a layer has been checked against a measurement. Forty cases on layers were searched again, from another seed and with twice the effort. In r²SCAN+rVV10, 76 bound states moved by 0.06 eV on average (5% of the binding), and three were lower by 0.2 to 0.9 eV. 126 reactions' tops moved by 0.15 eV (13% of their mean distance from the gas's level): 12 were lower by 0.2 to 1.3 eV, and 14 higher by 0.2 to 1.0. So the fastest rate at 250 °C moved over a hundredfold on 17 of 75 faces. Both searches share their potentials and their rules for sites, and can miss the same path. These are calculated steps on ideal slabs, and no forecast of whether or where a film grows, even where the methods agree. A rule that we built on such steps called 22 of 50 published cases of selective deposition rightly (44%), where always saying “no selectivity” gets 25."], "members": [{"member": "amorphous Al₂O₃ with 7.2 OH per nm²", "note": "O–H* + MoO₂(acac)₂ → O–MoO₂(acac)* + Hacac. Somewhere on its path inhibitors have moved across the face, with no barrier calculated for that. Somewhere on its path other bonds changed too, or an inhibitor was pushed up.", "r²SCAN+rVV10": 1.73, "rev-vdW-DF2": 1.95, "optB88-vdW": 1.43, "HSE06-D3(BJ)": 1.78, "ωB97M-V": 1.65}, {"member": "amorphous Si₃N₄ with 4.3 NH₂ and 4.3 NH per nm²", "note": "N–H* + MoO₂(acac)₂ → N–MoO₂(acac)* + Hacac.", "r²SCAN+rVV10": 0.94, "rev-vdW-DF2": 1.21, "optB88-vdW": 0.75, "HSE06-D3(BJ)": 1.18, "ωB97M-V": 0.95}, {"member": "bare Mo(110)", "note": "MoO₂(acac)₂ → MoO(acac)₂* + O*. Somewhere on its path other bonds changed too, or an inhibitor was pushed up.", "r²SCAN+rVV10": -2.68, "rev-vdW-DF2": -1.8, "optB88-vdW": -2.29}]}, {"quantity": "the whole precursor's adsorption energy on the layer with one molecule missing, in eV", "methods_and_checks": ["Plane-wave PAW DFT on slabs in the DFT code. Learned potentials proposed the structures, r²SCAN+rVV10 converged them, and any other method is a single point on those. Energies have no zero-point terms. Each member has the fastest of its searched reactions, by transition-state theory at 250 °C and 10 Pa, so the sort can change along the series. A product can fall back until its by-product leaves, or until a further step uses it up, which is assumed to take a second. An H atom that splits off an arriving molecule on a metal is assumed not to return. The layer is one packing in a small periodic cell, on an ideal slab, and a missing molecule repeats in every cell. A real layer has a range of gaps, and boundaries and dirt, and can spread aside to make room. A co-reactant can also change it, as by hydrolysing a silane's remaining ligands. So these numbers don't say whether a real film grows. No barrier in a layer has been checked against a measurement. Forty cases on layers were searched again, from another seed and with twice the effort. In r²SCAN+rVV10, 76 bound states moved by 0.06 eV on average (5% of the binding), and three were lower by 0.2 to 0.9 eV. 126 reactions' tops moved by 0.15 eV (13% of their mean distance from the gas's level): 12 were lower by 0.2 to 1.3 eV, and 14 higher by 0.2 to 1.0. So the fastest rate at 250 °C moved over a hundredfold on 17 of 75 faces. Both searches share their potentials and their rules for sites, and can miss the same path. These are calculated steps on ideal slabs, and no forecast of whether or where a film grows, even where the methods agree. A rule that we built on such steps called 22 of 50 published cases of selective deposition rightly (44%), where always saying “no selectivity” gets 25."], "members": [{"member": "amorphous Al₂O₃ with 7.2 OH per nm²", "r²SCAN+rVV10": -1.2, "rev-vdW-DF2": -0.88, "optB88-vdW": -1.45, "HSE06-D3(BJ)": -1.21, "ωB97M-V": -1.36}, {"member": "amorphous Si₃N₄ with 4.3 NH₂ and 4.3 NH per nm²", "r²SCAN+rVV10": -1.05, "rev-vdW-DF2": -0.89, "optB88-vdW": -1.33, "HSE06-D3(BJ)": -1.14}, {"member": "bare Mo(110)", "r²SCAN+rVV10": -3.76, "rev-vdW-DF2": -2.89, "optB88-vdW": -3.2}]}, {"quantity": "the energy of the fastest reaction's top on the layer with one molecule missing, from the reactants, in eV", "methods_and_checks": ["Plane-wave PAW DFT on slabs in the DFT code. Learned potentials proposed the structures, r²SCAN+rVV10 converged them, and any other method is a single point on those. Energies have no zero-point terms. Each member has the fastest of its searched reactions, by transition-state theory at 250 °C and 10 Pa, so the sort can change along the series. A product can fall back until its by-product leaves, or until a further step uses it up, which is assumed to take a second. An H atom that splits off an arriving molecule on a metal is assumed not to return. The layer is one packing in a small periodic cell, on an ideal slab, and a missing molecule repeats in every cell. A real layer has a range of gaps, and boundaries and dirt, and can spread aside to make room. A co-reactant can also change it, as by hydrolysing a silane's remaining ligands. So these numbers don't say whether a real film grows. No barrier in a layer has been checked against a measurement. Forty cases on layers were searched again, from another seed and with twice the effort. In r²SCAN+rVV10, 76 bound states moved by 0.06 eV on average (5% of the binding), and three were lower by 0.2 to 0.9 eV. 126 reactions' tops moved by 0.15 eV (13% of their mean distance from the gas's level): 12 were lower by 0.2 to 1.3 eV, and 14 higher by 0.2 to 1.0. So the fastest rate at 250 °C moved over a hundredfold on 17 of 75 faces. Both searches share their potentials and their rules for sites, and can miss the same path. These are calculated steps on ideal slabs, and no forecast of whether or where a film grows, even where the methods agree. A rule that we built on such steps called 22 of 50 published cases of selective deposition rightly (44%), where always saying “no selectivity” gets 25."], "members": [{"member": "amorphous Al₂O₃ with 7.2 OH per nm²", "note": "O–H* + MoO₂(acac)₂ → O–MoO₂(acac)* + Hacac. Somewhere on its path inhibitors have moved across the face, with no barrier calculated for that. Somewhere on its path other bonds changed too, or an inhibitor was pushed up.", "r²SCAN+rVV10": 1.31, "rev-vdW-DF2": 1.6, "optB88-vdW": 0.99, "HSE06-D3(BJ)": 1.35, "ωB97M-V": 1.09}, {"member": "amorphous Si₃N₄ with 4.3 NH₂ and 4.3 NH per nm²", "note": "N–H* + MoO₂(acac)₂ → N–MoO₂(acac)* + Hacac.", "r²SCAN+rVV10": 0.36, "rev-vdW-DF2": 0.67, "optB88-vdW": 0.22, "HSE06-D3(BJ)": 0.46}, {"member": "bare Mo(110)", "note": "MoO₂(acac)₂ → C₁₀H₁₃MoO₆* + H*, by C–H scission.", "r²SCAN+rVV10": -2.59, "rev-vdW-DF2": -1.8, "optB88-vdW": -2.13}]}]}